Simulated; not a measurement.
{"material": "Fm-3m LiCl(100) on Fm-3m CsF(100)", "family": "junctions of semiconductors and insulators", "design": {"substrate": "CsF", "film": "LiCl", "fit": 1}, "method": "One abrupt interface between two stoichiometric slabs in vacuum, at 0 K, with the film strained to the substrate. Indices are on the axes of each space group's standard setting. Each crystal was relaxed beforehand in r²SCAN+rVV10 in VASP. The learned potential PET-MAD ranked its faces and endings, and with D3 chose the arrangement, and but for magnetic metals and some other magnets set the film's thinning and inner displacements and each slab's far face, which DFT holds as they are. r²SCAN+rVV10 in our DFT code (PAW, 480 eV, dipole correction) relaxed up to 6 Å on each side of the interface, and the same atoms of each slab alone, for up to three pairs of endings. The values are those of the pair with the highest work of separation less the cost of its two cuts, which is the potential's less what the bare slabs gain in DFT. Band edges are those of the unstrained bulk crystals in HSE06, plus any spin–orbit shift from r²SCAN in VASP, lined up by the atoms' potentials in each slab's middle, and followed to the interface along any field there.", "check_against_measurements": {"summary": "The valence offsets were compared with published measurements on 103 pairs, whatever face was measured, and the conduction offsets on 40, many of them derived from measured gaps. They were 0.91 and 0.93 eV off (root mean square). Half of the valence offsets were within 0.38 eV, but 19 missed by over 1 eV, and the worst by 3.9 eV. Sorted afterwards, those with a face that is said to be made neutral by a partly filled plane, or with a warning of a field, did no better than predicting no change, and those with a gap of over 6 eV were about 1.2 eV off. The work and the dipole are unchecked. About a fifth of the library was added after this comparison: most of its magnets, ordered alloys and semimetals, every crystal of over 24 atoms, and those with Pr, Nd or a noble gas.", "properties": {"valence offset": {"bar": "missed, with a mean error in a change of 0.92 eV, against a bar of 0.35 and 1.76 for predicting no change", "least_change_taken_as_resolved": "0.95 eV"}, "conduction offset": {"bar": "missed, with a mean error in a change of 0.70 eV, against a bar of 0.35 and 1.42 for predicting no change", "least_change_taken_as_resolved": "0.95 eV"}}}, "known_limit": "Our DFT code often warns that a k-mesh, which is shifted off Γ, lacks the crystal's symmetry. For 107 bulk crystals with that warning, the HSE06 gaps were within 0.1 eV of VASP's. Its effect on the slabs is untested.", "warnings": ["Nothing tests how far the two crystals would react in time, or whether this interface could be grown. Other faces, endings or oxygen contents can give very different values."], "substrate": {"formula": "CsF", "space_group": "Fm-3m", "lattice_lengths_A": [5.951, 5.951, 5.951], "face": "(100)", "cells_in_the_ending": 1, "outer_planes_before_relaxing": "CsF, CsF at 3.0 Å", "on_the_relaxed_bare_face": "each element's outermost atom lies at a depth of 0.0 Å for Cs and 0.1 Å for F", "hse06_gap_eV": 7.35, "r2scan_rvv10_gap_without_spin_orbit_coupling_eV": 6.09, "spin_orbit_coupling_included": true, "bare_ionisation_energy_eV": 6.8, "bare_electron_affinity_eV": -0.55}, "film": {"formula": "LiCl", "space_group": "Fm-3m", "lattice_lengths_A": [5.083, 5.083, 5.083], "face": "(100)", "cells_in_the_ending": 1, "outer_planes_before_relaxing": "LiCl, LiCl at 2.5 Å", "on_the_relaxed_bare_face": "each element's outermost atom lies at a depth of 0.0 Å for Cl and 0.2 Å for Li", "note": "The lattice lengths are the unstrained crystal's, and the bare levels the strained film's.", "hse06_gap_eV": 7.89, "r2scan_rvv10_gap_without_spin_orbit_coupling_eV": 7.33, "spin_orbit_coupling_included": false, "bare_ionisation_energy_eV": 7.87, "bare_electron_affinity_eV": -0.02}, "fit": "5 cells of LiCl(100) on 4 of CsF(100), with [031] along [011], in 70.8 Å² and 136 atoms; the film is strained by +4.7% and +4.7% in the plane and −2.8% along its normal", "values": {"valence_offset_eV": 0.08, "conduction_offset_eV": 0.62, "work_of_separation_J_per_m2": 0.29, "shortest_distance_across_A": 1.77, "interface_dipole_eV": 1.15, "alignment": "between types I and II, as the two valence edges are nearly level"}, "standard_errors": {}, "definitions": {"valence_offset_eV": "The film's valence edge less the substrate's.", "conduction_offset_eV": "The film's conduction edge less the substrate's.", "work_of_separation_J_per_m2": "The energy to part the interface into two relaxed slabs, with the film still strained.", "shortest_distance_across_A": "The shortest distance between an atom of the substrate and one of the film.", "interface_dipole_eV": "How far joining raises the film's levels against the substrate's, from where a common vacuum level puts them."}, "search": ["the learned potential PET-MAD, with D3's dispersion, relaxed 32 placings, and has a work of separation of 0.33 J/m² for this one", "CsF ends, before relaxing and in one cell of its face, in CsF, CsF at 3.0 Å", "LiCl ends, before relaxing and in one cell of its face, in LiCl, LiCl at 2.5 Å"], "other_endings": [], "bonding": "shortest distance across 1.77 Å (Li–F, the film's atom first); contacts within 1.17 times their covalent radii and 0.7 Å of both atoms' shortest: Li–F 1.4 per nm² at 1.77 Å, Cl–Cs 5.6 per nm² at 3.48–3.66 Å, Li–Cs 5.6 per nm² at 3.67–4.00 Å", "structure": {"cell_A": [[8.416, 0.0, 0.0], [0.0, 8.416, 0.0], [0.0, 0.0, 51.84]], "symbols": "Cs F Cs F Cs F Cs F Cs F Cs F Cs F Cs F Cs F Cs F Cs F Cs F Cs F Cs F Cs F Cs F Cs F Cs F Cs F Cs F Cs F Cs F Cs F Cs F Cs F Cs F Cs F Cs F Li Cl Li Cl Li Cl Li Cl Li Cl Li Cl Li Cl Li Cl Li Cl Li Cl Li Cl Li Cl Li Cl Li Cl Li Cl Li Cl Li Cl Li Cl Li Cl Li Cl Li Cl Li Cl Li Cl Li Cl Li Cl Li Cl Li Cl Li Cl Li Cl Li Cl Li Cl Li Cl Li Cl Li Cl Li Cl Li Cl Li Cl Li Cl Li Cl Li Cl", "substrate_atoms": 56, "positions_from_the_learned_potential_A": [[8.41, 0.0, 6.6], [2.1, 2.1, 6.71], [2.11, 2.11, 9.61], [8.41, 0.01, 9.54], [0.0, 0.0, 12.6], [2.1, 2.1, 12.6], [2.1, 2.1, 15.57], [0.0, 0.0, 15.57], [0.0, 0.0, 18.55], [2.1, 2.1, 18.55], [2.1, 2.1, 21.54], [8.38, 0.04, 21.56], [0.03, 8.36, 24.62], [2.13, 2.12, 24.38], [8.41, 4.21, 6.6], [2.1, 6.31, 6.71], [2.11, 6.32, 9.61], [8.41, 4.22, 9.54], [0.0, 4.21, 12.6], [2.1, 6.31, 12.6], [2.1, 6.31, 15.57], [0.0, 4.21, 15.57], [0.0, 4.21, 18.55], [2.1, 6.31, 18.55], [2.12, 6.31, 21.5], [8.38, 4.18, 21.54], [0.05, 4.24, 24.57], [2.11, 6.33, 24.28], [4.21, 0.0, 6.6], [6.31, 2.1, 6.71], [6.32, 2.11, 9.61], [4.21, 0.01, 9.54], [4.21, 0.0, 12.6], [6.31, 2.1, 12.6], [6.31, 2.1, 15.57], [4.21, 0.0, 15.57], [4.21, 0.0, 18.55], [6.31, 2.1, 18.55], [6.31, 2.11, 21.68], [4.24, 0.05, 21.59], [4.16, 8.38, 24.71], [6.4, 2.08, 25.35], [4.21, 4.21, 6.6], [6.31, 6.31, 6.71], [6.32, 6.32, 9.61], [4.21, 4.22, 9.54], [4.21, 4.21, 12.6], [6.31, 6.31, 12.6], [6.31, 6.31, 15.57], [4.21, 4.21, 15.57], [4.21, 4.21, 18.55], [6.31, 6.31, 18.55], [6.3, 6.32, 21.54], [4.24, 4.17, 21.57], [4.18, 4.26, 24.67], [6.31, 6.3, 24.36], [2.47, 6.2, 45.07], [3.3, 0.3, 45.24], [3.32, 0.31, 42.76], [2.46, 6.19, 42.7], [2.46, 6.19, 40.26], [3.3, 0.3, 40.26], [3.3, 0.3, 37.79], [2.46, 6.19, 37.79], [2.46, 6.19, 35.31], [3.3, 0.3, 35.31], [3.3, 0.3, 32.84], [2.46, 6.19, 32.84], [2.5, 6.17, 30.35], [3.35, 0.27, 30.42], [3.07, 0.3, 28.15], [2.6, 6.25, 27.78], [4.15, 2.83, 45.07], [4.99, 5.35, 45.24], [5.0, 5.36, 42.76], [4.14, 2.82, 42.7], [4.15, 2.83, 40.26], [4.99, 5.35, 40.26], [4.99, 5.35, 37.79], [4.15, 2.83, 37.79], [4.15, 2.83, 35.31], [4.99, 5.35, 35.31], [4.99, 5.35, 32.84], [4.15, 2.83, 32.84], [4.24, 2.78, 30.36], [4.97, 5.31, 30.39], [5.11, 5.68, 28.11], [4.01, 2.67, 27.8], [7.52, 4.51, 45.07], [8.35, 7.03, 45.24], [8.37, 7.04, 42.76], [7.51, 4.51, 42.7], [7.51, 4.51, 40.26], [8.35, 7.03, 40.26], [8.35, 7.03, 37.79], [7.51, 4.51, 37.79], [7.51, 4.51, 35.31], [8.35, 7.03, 35.31], [8.35, 7.03, 32.84], [7.51, 4.51, 32.84], [7.47, 4.41, 30.36], [8.38, 7.05, 30.4], [8.23, 6.96, 28.11], [7.45, 4.61, 27.83], [0.78, 1.15, 45.07], [1.62, 3.66, 45.24], [1.64, 3.68, 42.76], [0.78, 1.14, 42.7], [0.78, 1.14, 40.26], [1.62, 3.67, 40.26], [1.62, 3.67, 37.79], [0.78, 1.14, 37.79], [0.78, 1.14, 35.31], [1.62, 3.67, 35.31], [1.62, 3.67, 32.84], [0.78, 1.14, 32.84], [0.62, 1.16, 30.38], [1.59, 3.67, 30.37], [1.7, 3.35, 28.09], [0.8, 1.09, 27.84], [5.83, 7.88, 45.07], [6.67, 1.98, 45.24], [6.69, 1.99, 42.76], [5.83, 7.87, 42.7], [5.83, 7.88, 40.26], [6.67, 1.98, 40.26], [6.67, 1.98, 37.79], [5.83, 7.88, 37.79], [5.83, 7.88, 35.31], [6.67, 1.98, 35.31], [6.67, 1.98, 32.84], [5.83, 7.88, 32.84], [5.87, 8.03, 30.37], [6.66, 2.0, 30.35], [6.36, 2.04, 27.13], [5.93, 7.9, 27.81]], "relaxed_positions_A": [[8.41, 0.0, 6.6], [2.1, 2.1, 6.71], [2.11, 2.11, 9.61], [8.41, 0.01, 9.54], [0.0, 0.0, 12.6], [2.1, 2.1, 12.6], [2.1, 2.1, 15.57], [0.0, 0.0, 15.57], [0.0, 0.0, 18.55], [2.1, 2.1, 18.55], [2.11, 2.1, 21.52], [8.38, 0.04, 21.56], [0.02, 8.37, 24.56], [2.12, 2.12, 24.36], [8.41, 4.21, 6.6], [2.1, 6.31, 6.71], [2.11, 6.32, 9.61], [8.41, 4.22, 9.54], [0.0, 4.21, 12.6], [2.1, 6.31, 12.6], [2.1, 6.31, 15.57], [0.0, 4.21, 15.57], [0.0, 4.21, 18.55], [2.1, 6.31, 18.55], [2.11, 6.32, 21.49], [8.38, 4.18, 21.53], [0.04, 4.23, 24.51], [2.1, 6.32, 24.29], [4.21, 0.0, 6.6], [6.31, 2.1, 6.71], [6.32, 2.11, 9.61], [4.21, 0.01, 9.54], [4.21, 0.0, 12.6], [6.31, 2.1, 12.6], [6.31, 2.1, 15.57], [4.21, 0.0, 15.57], [4.21, 0.0, 18.55], [6.31, 2.1, 18.55], [6.31, 2.11, 21.55], [4.24, 0.04, 21.59], [4.16, 8.38, 24.63], [6.39, 2.08, 25.34], [4.21, 4.21, 6.6], [6.31, 6.31, 6.71], [6.32, 6.32, 9.61], [4.21, 4.22, 9.54], [4.21, 4.21, 12.6], [6.31, 6.31, 12.6], [6.31, 6.31, 15.57], [4.21, 4.21, 15.57], [4.21, 4.21, 18.55], [6.31, 6.31, 18.55], [6.3, 6.32, 21.52], [4.24, 4.18, 21.57], [4.17, 4.25, 24.59], [6.29, 6.3, 24.35], [2.47, 6.19, 45.07], [3.31, 0.3, 45.25], [3.33, 0.31, 42.76], [2.47, 6.19, 42.7], [2.47, 6.19, 40.26], [3.31, 0.3, 40.26], [3.31, 0.3, 37.79], [2.47, 6.19, 37.79], [2.47, 6.19, 35.32], [3.31, 0.3, 35.32], [3.31, 0.3, 32.84], [2.47, 6.19, 32.84], [2.5, 6.16, 30.33], [3.35, 0.28, 30.42], [3.1, 0.3, 28.12], [2.59, 6.24, 27.8], [4.16, 2.83, 45.07], [4.99, 5.34, 45.25], [5.01, 5.36, 42.76], [4.15, 2.82, 42.7], [4.15, 2.82, 40.26], [4.99, 5.35, 40.26], [4.99, 5.35, 37.79], [4.15, 2.82, 37.79], [4.15, 2.82, 35.32], [4.99, 5.35, 35.32], [4.99, 5.35, 32.84], [4.15, 2.82, 32.84], [4.25, 2.8, 30.33], [4.99, 5.31, 30.38], [5.1, 5.64, 28.08], [4.02, 2.71, 27.81], [7.52, 4.51, 45.07], [8.36, 7.03, 45.25], [8.38, 7.04, 42.76], [7.52, 4.5, 42.7], [7.52, 4.51, 40.26], [8.36, 7.03, 40.26], [8.36, 7.03, 37.79], [7.52, 4.51, 37.79], [7.52, 4.51, 35.32], [8.36, 7.03, 35.32], [8.36, 7.03, 32.84], [7.52, 4.51, 32.84], [7.49, 4.41, 30.34], [8.38, 7.05, 30.4], [8.26, 6.98, 28.09], [7.48, 4.6, 27.83], [0.79, 1.14, 45.07], [1.63, 3.66, 45.25], [1.64, 3.67, 42.76], [0.78, 1.14, 42.7], [0.79, 1.14, 40.26], [1.63, 3.66, 40.26], [1.63, 3.66, 37.79], [0.79, 1.14, 37.79], [0.79, 1.14, 35.32], [1.63, 3.66, 35.32], [1.63, 3.66, 32.84], [0.79, 1.14, 32.84], [0.64, 1.15, 30.36], [1.6, 3.67, 30.37], [1.67, 3.4, 28.06], [0.81, 1.09, 27.84], [5.84, 7.88, 45.07], [6.68, 1.98, 45.25], [6.69, 1.99, 42.76], [5.83, 7.87, 42.7], [5.84, 7.87, 40.26], [6.68, 1.98, 40.26], [6.68, 1.98, 37.79], [5.84, 7.87, 37.79], [5.84, 7.87, 35.32], [6.68, 1.98, 35.32], [6.68, 1.98, 32.84], [5.84, 7.87, 32.84], [5.86, 8.03, 30.35], [6.67, 2.0, 30.37], [6.35, 2.03, 27.1], [5.91, 7.89, 27.81]], "largest_force_eV_per_A": 0.048}, "run_times": ["structure search with the learned potential PET-MAD and D3 (136 atoms): 105 s on 16 vCPUs (AMD EPYC).", "r²SCAN+rVV10 potentials and edges of a bulk crystal in our DFT code, 2 runs (2 atoms): 6 to 7 s each on 16 vCPUs (AMD EPYC).", "HSE06 band edges of a bulk crystal in our DFT code, 2 runs (2 atoms): 4 to 6 s each on 16 vCPUs (AMD EPYC).", "r²SCAN+rVV10 relaxation of a slab in our DFT code, 3 runs (56 to 136 atoms): 24 to 149 s each on 16 vCPUs (AMD EPYC).", "r²SCAN+rVV10 single point of a slab in our DFT code, 3 runs (56 to 136 atoms): 29 to 184 s each on 16 vCPUs (AMD EPYC)."]}